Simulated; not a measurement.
{"formula": "Sc2TaRu3", "space_group": "Cmmm", "property": "Bader charges", "method": {"name": "r²SCAN, with Bader's analysis of the density", "program": "our DFT code", "known_error": "In our tests on over 100 crystals, our DFT code's and VASP's mean charges of an element differed by 0.01 e in the median, and by about 0.3 e at most, in perchlorates, where our DFT code's match a calculation with all the electrons."}, "notes": ["Sites are numbered by element in the order of the structure's list, and are given only where an element's atoms differ by 0.05 e or more.", "A Bader charge is not an oxidation state: in a salt it's usually smaller, and in an alloy it also counts how the atoms share the space.", "Our own script averages the atoms' charges, and gives any maximum of the density on a bond between two like atoms of a non-metal or metalloid to those atoms.", "Electrons between the atoms, as in an electride, count as an atom's unless the density has a maximum there.", "The values leave out spin–orbit coupling."], "caution": "The crystal's structure or ground state is in some doubt; see the notes after the results.", "values": {"mean_charges_e": {"Sc": 1.52, "Ta": 1.24, "Ru": -1.42}, "charges_of_unlike_sites_e": {"Ru1": -1.47, "Ru2": -1.4}, "mean_basin_volumes_Å3": {"Sc": 9.8, "Ta": 13.6, "Ru": 21.0}}, "structure": {"cell": {"a": 4.491, "b": 13.461, "c": 6.379}, "sites": [["Sc", "2a", 0, 0, 0], ["Sc", "2d", 0, 0, 0.5], ["Sc", "4i", 0, 0.3337, 0], ["Ta", "4j", 0, 0.3346, 0.5], ["Ru", "4l", 0, 0.5, 0.2586], ["Ru", "8n", 0, 0.1699, 0.2617]], "relaxed_in": "r²SCAN", "starting_structure": "a guess, made by putting other elements into another crystal's structure, and relaxing or resizing it with learned potentials"}, "ground_state": {"method": "r²SCAN", "program": "our DFT code", "energy_above_hull_meV_per_atom": 0, "magnetic_order": "none"}, "notes_on_the_results": {"notes": ["The remaining notes are on the crystal's structure and ground state.", "Learned potentials relaxed some other structures of this formula and put them higher, and DFT didn't calculate them, so one may still be lower."]}, "run_times": {"this_property": ["Our DFT code, r²SCAN single point with Bader charges (12 atoms, 480 k-points): 20 s on 16 vCPUs (Intel Xeon)."]}}